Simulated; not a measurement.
{"series": "Paramagnetic pairs with Be on a site of C in diamond, at the charge +1", "what_changes": "its partner (a small v is a vacancy)", "about": "These values are gathered from the members' own records, and the series may have further members that aren't given here. A pair of members is compared in the methods that have both. The methods disagree on it if two put it in opposite orders, each by more than any stated margin, and it's otherwise too close to tell if one is within that margin. Signs are counted likewise. A percentage is null where the mean size is within the margin. Agreement between methods doesn't show that they're right.", "quantities": [{"quantity": "the principal hyperfine coupling of ¹³C, for the shell and along the axis where it's largest in HSE06, in MHz", "methods_and_checks": ["These are calculated by DFT in VASP, in HSE06, a dielectric-dependent PBE0, r²SCAN and PBEsol, all at HSE06's static structure, with no spin–orbit coupling. Even in the hybrids, a small isotropic part can be off by tens of per cent or more for that reason, as each record's tests on radicals show. Each cell has one k-point. For the same spin density a coupling goes as 1/S. Against measured couplings, HSE06's median error in size was 7% for nuclei other than transition-metal guests' own, which passed our check, and 39% for those, which missed it: d³ and d⁵ ions were too small, and the d⁷ and d⁸ ions of Co, Ni and Cu too large."], "members": [{"member": "Al_C, S = 1", "HSE06": 74.8, "DD-PBE0": 68.2, "r²SCAN": 69.6, "PBEsol": 51.3}, {"member": "Be_C, S = 1/2", "note": "its own record has a further note. Another structure, with the spin shared otherwise, is about as low in HSE06.", "HSE06": 139.0, "DD-PBE0": 126.0, "r²SCAN": 130.0, "PBEsol": 93.4}, {"member": "Mg_C, S = 1/2", "HSE06": 178.0, "DD-PBE0": 162.0, "r²SCAN": 182.0, "PBEsol": 119.0}, {"member": "N_C, S = 1", "HSE06": 61.4, "DD-PBE0": 55.3, "r²SCAN": 55.7, "PBEsol": 40.3}, {"member": "O_C, S = 1/2", "HSE06": 150.0, "DD-PBE0": 134.0, "r²SCAN": 133.0, "PBEsol": 94.9}, {"member": "Sn_C, S = 1/2", "note": "its own record has a further note. The energy changes little in HSE06 as the spin is shared otherwise among its atoms, so a real centre may share it otherwise, or show an average.", "HSE06": 107.0, "DD-PBE0": 96.3, "r²SCAN": 103.0, "PBEsol": 68.9}, {"member": "v_C, S = 1/2", "note": "perhaps not the lowest state"}]}]}